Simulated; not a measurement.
{"formula": "Tl2AgLuCl6", "space_group": "P-1", "property": "orbital make-up of the electronic states", "method": {"name": "r²SCAN+rVV10, with Löwdin's projections of the states", "program": "our DFT code", "known_error": "In our tests on 61 crystals, our DFT code and VASP agreed within 0.05 eV on a centre and 1 point on a share nine times in ten, but another choice of orbitals often changes a share by 10 to 60% of itself, and typically moves a centre by 0.1 eV, or by 0.3 for an early metal's d and 0.7 for a metal's p."}, "notes": ["Our DFT code projects the states on free atoms' orbitals, made orthogonal by Löwdin's method, and our own script averages over energy, so counts and shares are approximate.", "A shell's centre is the mean energy of the middle 80% of its filled states, over all its element's atoms, and its marks are the means around their 10% and 90% points. Its count includes its share of the bonds, so a formally empty shell has one too.", "Energies are from the valence-band top, and states are counted down to −12 eV, or −17 for Tl 6s, Tl 6p, Lu 5d and Cl 3p. A shell may have gaps between its marks, so its centre is a mean and needn't be a level. Weight in a distant band can pull a mark far out, and the centre too.", "The shares of the highest filled and the lowest empty state are means over any states that are degenerate with them. Those within 0.3 eV can differ, since a flatter band nearby can outweigh that state.", "The rest of the states lies in shells that aren't named, such as most elements' outer s, or in no orbital, as between the atoms. Most metals' empty p shells aren't projected on, so their neighbours' counts and shares take in part of that weight.", "The d shell of Lu is wide enough to take in part of the neighbours' states, so its weight in the filled states can be too high.", "r²SCAN puts Lu's filled 4f levels too high, so their centre is too shallow.", "These states are calculated without spin–orbit coupling, which would split Lu 4f and Tl 6p.", "The remaining notes are on the crystal's structure and ground state.", "r²SCAN+rVV10 puts Cu's and Ag's filled d levels too high, so such a compound's gap is typically 1 to 2 eV too narrow, and can close.", "With spin–orbit coupling a gap in r²SCAN+rVV10 is usually too narrow, so it needn't be nearer the real one than the gap without."], "values": {"filled_shells": {"Tl 6s": {"electrons_per_atom": 2.0, "centre_eV": -3.46, "lower_mark_eV": -4.8, "upper_mark_eV": -1.0}, "Tl 6p": {"electrons_per_atom": 0.7, "centre_eV": null, "lower_mark_eV": null, "upper_mark_eV": -1.7}, "Ag 4d": {"electrons_per_atom": 9.9, "centre_eV": -1.54, "lower_mark_eV": -3.4, "upper_mark_eV": -0.2}, "Lu 5d": {"electrons_per_atom": 1.8, "centre_eV": null, "lower_mark_eV": null, "upper_mark_eV": -1.5}, "Lu 4f": {"electrons_per_atom": 14.0, "centre_eV": -3.61, "lower_mark_eV": -3.8, "upper_mark_eV": -3.3}, "Cl 3p": {"electrons_per_atom": 5.5, "centre_eV": -2.46, "lower_mark_eV": -4.1, "upper_mark_eV": -1.0}}, "shares_within_0.3_eV_of_the_valence_band_top_percent": {"Ag 4d": 53, "Cl 3p": 41, "Lu 5d": 1, "Tl 6s": 1, "the rest": 3}, "shares_within_0.3_eV_of_the_conduction_band_bottom_percent": {"Tl 6p": 83, "Cl 3p": 3, "Lu 5d": 3, "the rest": 10}, "shares_of_the_highest_filled_state_percent": {"Ag 4d": 53, "Cl 3p": 44, "Lu 4f": 1, "the rest": 2}, "shares_of_the_lowest_empty_state_percent": {"Tl 6p": 85, "Lu 5d": 3, "Cl 3p": 2, "the rest": 11}}, "structure": {"cell": {"a": 7.251, "b": 7.28, "c": 7.17, "alpha": 117.89, "beta": 118.64, "gamma": 59.18}, "sites": [["Tl", "2i", 0.2386, 0.2637, 0.7577], ["Ag", "1h", 0.5, 0.5, 0.5], ["Lu", "1a", 0, 0, 0], ["Cl", "2i", 0.2046, 0.8392, 0.3287], ["Cl", "2i", 0.214, 0.2694, 0.2096], ["Cl", "2i", 0.312, 0.6989, 0.824]], "relaxed_in": "r²SCAN+rVV10", "starting_structure": "a guess, made by putting other elements into another crystal's structure, and relaxing or resizing it with learned potentials"}, "ground_state": {"method": "r²SCAN+rVV10", "program": "our DFT code", "energy_above_hull_meV_per_atom": 11, "magnetic_order": "none"}, "notes_on_the_results": {"notes": ["Part of Tl 6p lies far down, among the s bands, which pull its lower mark down to −14.7 eV, and can pull its centre too, which comes out at −5.13 eV, so neither is given as a value.", "Part of Lu 5d lies far down, among the s bands, which pull its lower mark down to −14.6 eV, and can pull its centre too, which comes out at −5.10 eV, so neither is given as a value.", "The remaining notes are on the crystal's structure and ground state.", "The crystal's relaxation began in space group P-1 with 20 atoms in the primitive cell, and ended within 0.03 Å of a smaller cell in that group."]}, "run_times": {"this_property": ["Our DFT code, r²SCAN+rVV10 single point with density of states (10 atoms, 100 k-points, 990-point k-mesh for the density of states): 93 s on 16 vCPUs (Intel Xeon)."]}}